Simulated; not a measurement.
{"reaction": "CoCp2 + Si(OH)4 → Co(OSi(OH)3)Cp + CpH", "site": "Si(OH)4 stands for a silanol, in a model with no Si–H. The surface is silica.", "what": "Exchange. It breaks Co–C and H–O, and makes Co–O and H–C.", "abbreviations": {"CpH": "cyclopentadiene, C5H6", "Cp": "cyclopentadienyl, C5H5"}, "about": "In area-selective deposition, unwanted growth often starts at a few sites or flaws of the surface that should stay bare. This is one first reaction at such a site, of a precursor, a fragment of one, an inhibitor, a co-reactant or a by-product. The second reactant is a small molecule that stands for one site of a surface, and its other groups only cap the bonds that would go on into the solid. It's free in the gas, so it lacks the solid's stiffness, crowding and neighbouring sites, and a cap that bends round and binds can set a value or a trend. Each molecule is taken as a monomer, though some dimerise, as many of Al's do. The entropies and rates are those of two free molecules, so they don't give a chance of sticking to a surface. The reaction was listed by rule, so the same pair may react faster in another way, and its molecules may never have been made. A complex may be held by a cap, and needn't be the lowest. Formulas show which atoms were joined at the start, and no multiple bonds.", "method": {"program": "PySCF 2.15.1, in Gaussian basis sets with density fitting. Elements beyond Kr have scalar-relativistic core potentials, and lighter ones no relativity.", "search": "The learned potential OrbMol-v2 searched each molecule's shapes, conformers and spins. It sought the path from random guesses with the bonds half made, and by drawing the free molecules together, and followed each saddle down on both sides. Isomers of one complex are taken to interconvert freely.", "structures": "The lowest few forms of each molecule and the lowest path's saddles were relaxed in ωB97X-D3(BJ), in def2-TZVP with def2-SVP on C and H. So were that path's intermediates, and the reactants' complex and the deepest one where the potential binds them by over 34 kJ/mol, in one whole spin. That functional also gave the harmonic vibrations (by finite differences), the dipoles, the Mayer bond orders and the Hirshfeld charges, whose free atoms are spherical, spin-restricted Hartree–Fock ones.", "energies": "Single points on those structures in def2-TZVPD, with no counterpoise correction. ωB97M-V is the main method, and each molecule has the spin that is lowest in it. Open shells are unrestricted, and so is a singlet saddle, pair's complex or molecule with a partly filled d shell, where ωB97X-D3(BJ) finds that lower. Those states were tested for stability only in that functional, from which the others start. The d⁰ molecules of Cr, Ru and Os were tested too, unless a doubt says otherwise, but are taken as open shells only where all four functionals prefer that by 8 kJ/mol or more, since exact exchange favours it. Other singlet molecules are restricted and untested. r²SCAN has no exact exchange, and usually puts barriers too low. Spin–orbit coupling is left out, but for the levels of free O, OH and halogen atoms, which are from separate first-order PBE0 runs in our DFT code.", "thermal_terms": "Ideal gases at 1 bar, of rigid rotors with unscaled harmonic vibrations, each in one conformer. The entropy of modes under about 100 cm⁻¹ is damped by Grimme's formula. All the methods share these terms.", "rates": "Transition-state theory from the free reactants over each saddle, with Eckart's tunnelling. That is in series with their meeting, as hard spheres 5 Å across, and with the products' parting, by detailed balance with such a meeting (or for a single product, with its falling apart at kT/h). They're forward rates, in the limit of high pressure, with any complex in a steady state. An error of 10 kJ/mol changes one eightfold at 300 °C. The shared entropies' error can be tenfold too, and isn't in the spread."}, "known_errors": ["Against measurements on small molecules, ωB97M-V missed three of our five marks. Its reaction enthalpies are off by 7 kJ/mol on average (8%) in 27 cases with no transition metal, which passed, and by 20 (24%) in 14 with one, which missed. Its 16 rates of abstraction are off threefold on average, which passed. Its 12 other rates are off twentyfold, and their changes between like cases by 106%, which missed. The worst are its only two of transition metals: Ti(NMe2)4 with NH3 is ten million times too slow, for no known reason, and Fe(CO)4 with H2, which changes spin, 20,000 times too fast. Its 20 activation energies are off by 7 kJ/mol (42%), which missed. In that order CCSD(T), which lacks that Ti case, is off by 6%, 16%, elevenfold, eightfold and 21%. Four more cases have no calculated rate. Nearly all the rates are of silanes and germanes, and none is of Mo, W, Ru, Rh or Ir, nor of an exchange between centres, a silylation, an addition to an oxo or a transfer of O.", "In 47 random cases with a rate, most of them small, a separate search from other random starts gave one over ten times higher in 1 (2%), by 300,000 times, and over ten times lower in 2.", "DFT refines only the potential's lowest saddle for a stage, unless that fails. ", "No site's model was checked against a measurement on a surface. So a small difference between two sites may be chance."], "molecules": {"CoCp2": {"spin": "doublet", "other_spins_over_it_kJ_mol": {"quartet": {"ωB97M-V": 6.2, "PW6B95-D3(BJ)": 14.9, "PBE0-D3(BJ)": 9.6, "r²SCAN-D4": 52.0}}, "reacting_bonds": ["Co–C 2.08 Å, order 0.49; summed over that group's 5 donor atoms, 2.18"], "charges_e": ["Co +0.12"], "dipole_D": 0.0, "symmetry_number": 10}, "Si(OH)4": {"spin": "singlet", "reacting_bonds": ["H–O 0.96 Å, order 0.94"], "dipole_D": 0.01, "symmetry_number": 2}, "Co(OSi(OH)3)Cp": {"search": "This form is from a further search, which drew its ligands' loose donor atoms to the metal. It's 6 kJ/mol under the first search's in ωB97M-V, from which the path was sought.", "spin": "quartet", "other_spins_over_it_kJ_mol": {"doublet": {"ωB97M-V": 37.3, "PW6B95-D3(BJ)": 30.6, "PBE0-D3(BJ)": 38.3, "r²SCAN-D4": 3.5}}, "reacting_bonds": ["Co–O 1.91 Å, order 0.66"], "charges_e": ["Co +0.38"], "dipole_D": 1.61, "symmetry_number": 1}, "CpH": {"spin": "singlet", "reacting_bonds": ["H–C 1.11 Å, order 0.92"], "dipole_D": 0.49, "symmetry_number": 2}}, "reaction_enthalpy_at_298_K_kJ_mol": {"ωB97M-V": 52.8, "PW6B95-D3(BJ)": 65.8, "PBE0-D3(BJ)": 58.6, "r²SCAN-D4": 104.3, "range": "51.5 kJ/mol, 73% of their mean size", "signs": "agree"}, "of_which_zero_point_kJ_mol": 0.3, "reaction_entropy_at_298_K_J_mol_K": 30.3, "ωB97M-V_reaction_free_energy_at_1_bar_kJ_mol": {"100 °C": 41.9, "200 °C": 39.5, "300 °C": 37.3, "400 °C": 35.2}, "paths": [{"whole_spin": "doublet", "tries": 200, "path": "The lowest found. A lower one may exist.", "stages": [{"saddle_between": "the reactants' complex and the products' complex, by descents on the potential, whose saddle is like this one", "imaginary_mode_cm-1": "1263i", "enthalpy_over_the_free_reactants_at_298_K_kJ_mol": {"ωB97M-V": 83.5, "PW6B95-D3(BJ)": 90.6, "PBE0-D3(BJ)": 74.4, "r²SCAN-D4": 69.2, "range": "21.4 kJ/mol, 27% of their mean size", "signs": "agree"}, "of_which_zero_point_kJ_mol": -4.4, "entropy_at_298_K_J_mol_K": -177.0, "parting": ["Co–C 2.21 Å, order 0.41; summed over that group's 5 donor atoms, 0.89", "H–O 1.29 Å, order 0.32"], "forming": ["Co–O 1.90 Å, order 0.54", "H–C 1.33 Å, order 0.53"], "charge_on_the_first_reactants_atoms_e": 0.14, "spin_on_them": 0.98, "structure_Å": "Co 0.00 0.00 0.00; C -1.13 0.12 -1.80; H -0.76 0.53 -2.74; C -0.98 -1.22 -1.35; H -0.47 -2.02 -1.87; C -1.61 -1.35 -0.06; H -1.64 -2.26 0.54; C -2.08 -0.08 0.31; H -2.57 0.19 1.26; C -1.75 0.84 -0.74; H -1.96 1.91 -0.74; C 2.69 1.22 0.96; H 3.70 1.44 0.60; C 2.36 0.87 2.33; H 3.06 0.40 3.03; C 1.02 1.09 2.54; H 0.46 0.88 3.46; C 0.46 1.69 1.34; H -0.51 2.19 1.30; C 1.50 1.83 0.41; H 1.43 2.35 -0.55; O 1.64 -0.96 0.08; H 2.38 0.02 0.49; Si 1.65 -2.37 0.89; O 0.81 -2.29 2.30; H 0.82 -1.40 2.68; O 3.25 -2.70 1.14; H 3.43 -3.38 1.80; O 0.93 -3.59 0.07; H 1.46 -3.99 -0.62"}], "lowest_complexes_found": [{"what": "the products' complex", "enthalpy_over_the_free_reactants_at_298_K_kJ_mol": {"ωB97M-V": 25.1, "PW6B95-D3(BJ)": 35.4, "PBE0-D3(BJ)": 27.1, "r²SCAN-D4": 13.9, "range": "21.5 kJ/mol, 85% of their mean size", "signs": "agree"}, "entropy_at_298_K_J_mol_K": -169.7, "parting": ["Co–C 2.11 Å, order 0.54; summed over that group's 5 donor atoms, 1.08", "H–O 4.55 Å, order 0.00"], "forming": ["Co–O 1.84 Å, order 0.69", "H–C 1.10 Å, order 0.92"], "charge_on_the_first_reactants_atoms_e": 0.32, "spin_on_them": 0.96}]}, {"whole_spin": "quartet", "tries": 200, "path": "The lowest found. A lower one may exist.", "stages": [{"saddle_between": "the reactants' complex and the products' complex, by descents on the potential, whose saddle is like this one", "imaginary_mode_cm-1": "1193i", "enthalpy_over_the_free_reactants_at_298_K_kJ_mol": {"ωB97M-V": 50.3, "PW6B95-D3(BJ)": 61.9, "PBE0-D3(BJ)": 40.9, "r²SCAN-D4": 76.7, "range": "35.8 kJ/mol, 62% of their mean size", "signs": "agree"}, "of_which_zero_point_kJ_mol": -10.4, "entropy_at_298_K_J_mol_K": -145.4, "parting": ["Co–C 2.38 Å, order 0.29; summed over that group's 5 donor atoms, 0.77", "H–O 1.28 Å, order 0.32"], "forming": ["Co–O 1.95 Å, order 0.46", "H–C 1.35 Å, order 0.54"], "charge_on_the_first_reactants_atoms_e": 0.12, "spin_on_them": 2.93, "structure_Å": "Co 0.00 0.00 0.00; C -1.34 -1.37 -2.55; H -2.06 -1.36 -3.37; C 0.06 -1.05 -2.69; H 0.49 -0.44 -3.49; C 0.75 -1.58 -1.61; H 1.83 -1.53 -1.45; C -0.20 -2.32 -0.79; H 0.05 -2.88 0.11; C -1.44 -2.23 -1.38; H -2.37 -2.66 -1.00; C 1.87 0.88 0.86; H 2.73 1.13 0.24; C 1.61 -0.37 1.48; H 2.24 -1.26 1.43; C 0.38 -0.26 2.19; H -0.10 -1.05 2.77; C -0.11 1.06 2.02; H -1.05 1.45 2.41; C 0.80 1.77 1.20; H 0.68 2.80 0.85; O -3.48 1.16 0.87; H -4.22 0.57 0.74; Si -2.71 1.67 -0.49; O -2.02 3.12 -0.13; H -2.59 3.75 0.33; O -1.52 0.71 -1.00; H -1.60 -0.24 -1.85; O -3.89 1.78 -1.63; H -3.60 1.96 -2.53"}]}], "rates": {"whole_spin": "quartet", "°C": [100, 200, 300, 400], "log10_rate_constant_cm3_per_molecule_and_s": {"ωB97M-V": [-21.2, -19.7, -18.7, -18.0], "PW6B95-D3(BJ)": [-22.8, -21.0, -19.8, -18.9], "PBE0-D3(BJ)": [-19.9, -18.7, -17.8, -17.3], "r²SCAN-D4": [-24.9, -22.6, -21.1, -20.0], "range": [5.0, 3.9, 3.3, 2.7]}, "ωB97M-V_log10_chance_per_collision": [-11.7, -10.2, -9.2, -8.6], "ωB97M-V_limited_at_300_°C_by": "a saddle", "ωB97M-V_tunnelling_factor_at_the_highest_saddle": [1.0, 1.0, 1.0, 1.0]}, "doubts": ["Some of these results are doubtful; see the notes after them."], "notes_on_the_results": {"doubts": ["In the product the new group has bent back and binds the metal again (Co–O 2.21 Å, order 0.22), which lowers its enthalpy and entropy. A surface may not allow that, unless it's by a neighbouring group of the site itself.", "On the potential the doublet saddle's descent towards the reactants stops in a strained form, about 53 kJ/mol over them. The way between the two wasn't sought, so the barrier may be higher.", "The rate is the quartet path's, which the reactants in their lowest spins can reach only by a change of spin. That crossing wasn't calculated, and can make it far slower.", "The doublet path, which the reactants enter with no crossing, gives a log10 rate constant of -23.0 at 300 °C in ωB97M-V, which is what would remain if they never crossed on the way in."]}, "run_times": ["search over shapes, conformers and spins, with the learned potential OrbMol-v2, 4 runs (9 to 21 atoms): 20 to 260 s each on 4 vCPUs (AMD EPYC, Intel Xeon).", "ωB97X-D3(BJ) relaxations and vibrations, and single points in four functionals, in PySCF, 2 runs (9 to 21 atoms): 128 to 5,357 s each on 8 vCPUs (AMD EPYC).", "ωB97X-D3(BJ) relaxations and vibrations, and single points in four functionals, in PySCF, 2 runs (19 atoms): 3,861 to 11,011 s each on 16 vCPUs (AMD EPYC).", "ωB97X-D3(BJ) relaxations and vibrations, and single points in four functionals, in PySCF (11 atoms): 154 s on 4 vCPUs (AMD EPYC).", "search for a reaction's path, with the learned potential OrbMol-v2, 4 runs (30 atoms): 1,055 to 1,766 s each on 16 vCPUs (AMD EPYC, Intel Xeon).", "ωB97X-D3(BJ) saddle search and vibrations, and single points in four functionals, in PySCF, 2 runs (30 atoms): 12,001 to 12,097 s each on 16 vCPUs (AMD EPYC).", "ωB97X-D3(BJ) relaxation of a complex, its vibrations, and single points in four functionals, in PySCF (30 atoms): 13,105 s on 16 vCPUs (AMD EPYC).", "search for forms with a further donor on the metal, with the learned potential OrbMol-v2 (19 atoms): 72 s on 8 vCPUs (AMD EPYC)."]}